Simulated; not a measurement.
{"formula": "Mg3Cu2Al", "space_group": "Fd-3m", "property": "plasma frequency and Fermi velocity", "method": {"name": "r²SCAN", "program": "The DFT code and BoltzTraP2 26.3.1", "known_error": "In our tests on 28 metals, its plasma frequencies missed the measured ones by 13% in the median and were mostly too high, most of all in the magnets Fe and FeSn, at 1.7 and 2.6 times the measured."}, "notes": ["BoltzTraP2 interpolated the bands from 328 irreducible k-points. The sums over the Fermi surface are at 300 K, without spin–orbit coupling. The plasma frequency is Drude's, unscreened. All electrons are taken to have one mean free path λ, which isn't calculated. Correlations that make electrons heavier are left out."], "structure": {"origin_choice": 2, "cell": {"a": 11.668}, "sites": [["Mg", "48f", 0.4286, 0.125, 0.125], ["Cu", "32e", 0.2066, 0.2066, 0.2066], ["Al", "16c", 0, 0, 0]], "relaxed_in": "r²SCAN", "starting_structure": "a guess, made by putting other elements into another crystal's structure, and relaxing or resizing it with learned potentials"}, "values": {"plasma_frequency_eV": 3.14, "rms_fermi_velocity_1e5_m_per_s": 5.42, "resistivity_times_mean_free_path_1e-16_ohm_m2": 31.2}, "ground_state": {"method": "r²SCAN", "program": "dft", "energy_above_hull_meV_per_atom": 0, "magnetic_order": "none"}, "notes_on_the_results": {"notes": ["On their own k-mesh, these sums have 0.21 states per eV and atom at the Fermi level."]}, "run_times": {"this_property": ["r²SCAN single point with band energies, 9 runs (24 atoms, 5×5×5 k-mesh): from 5 s (bands at 16 k-points) to 56 s (bands at 320 k-points) on 16 vCPUs, summing to 3.4 min.", "BoltzTraP2, band interpolation and Boltzmann transport, 5 runs (24 atoms, 11 bands): from 7 s (29 irreducible k-points) to 12 s (328 irreducible k-points) on 4 vCPUs (AMD EPYC), summing to 45 s.", "Together these used 58 vCPU-minutes."]}}